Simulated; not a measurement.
{"series": "Reactions of Ru(CH2CHCH2)2 in the gas: oxidative addition", "what_changes": "the other molecule", "about": "These values are gathered from the members' own records, and the series may have further members that aren't given here. A pair of members is compared in the methods that have both. The methods disagree on it if two put it in opposite orders, each by more than any stated margin, and it's otherwise too close to tell if one is within that margin. Signs are counted likewise. A percentage is null where the mean size is within the margin. Agreement between methods doesn't show that they're right.", "quantities": [{"quantity": "the reaction's enthalpy at 298 K, in kJ/mol", "methods_and_checks": ["Single points in def2-TZVPD in PySCF, on ωB97X-D3(BJ) structures (or in a few cases ωB97X-V's) that the learned potential OrbMol-v2 proposed, with harmonic thermal terms. Each is one reaction of free molecules in the gas, which was listed by rule, and the pair may react faster in another way. Against measurements on small molecules, ωB97M-V missed three of our five marks. Its reaction enthalpies are off by 7 kJ/mol on average (8%) in 27 cases with no transition metal, which passed, and by 20 (24%) in 14 with one, which missed. Its 16 rates of abstraction are off threefold on average, which passed. Its 12 other rates are off twentyfold, and their changes between like cases by 106%, which missed. The worst are its only two of transition metals: Ti(NMe2)4 with NH3 is ten million times too slow, for no known reason, and Fe(CO)4 with H2, which changes spin, 20,000 times too fast. Its 20 activation energies are off by 7 kJ/mol (42%), which missed. In that order CCSD(T), which lacks that Ti case, is off by 6%, 16%, elevenfold, eightfold and 21%. Four more cases have no calculated rate. Nearly all the rates are of silanes and germanes, and none is of Mo, W, Ru, Rh or Ir, nor of an exchange between centres, a silylation, an addition to an oxo or a transfer of O."], "members": [{"member": "Ru(CH2CHCH2)2 + CH3CH2I → Ru(CH2CHCH2)2(C2H5)I", "note": "Its own record has doubts.", "ωB97M-V": -153.9, "PW6B95-D3(BJ)": -156.7, "PBE0-D3(BJ)": -159.0, "r²SCAN-D4": -170.4}, {"member": "Ru(CH2CHCH2)2 + CH3OH → RuH(CH2CHCH2)2(CH3O)", "note": "Its own record has doubts.", "ωB97M-V": -36.2, "PW6B95-D3(BJ)": -33.6, "PBE0-D3(BJ)": -38.9, "r²SCAN-D4": -73.1}, {"member": "Ru(CH2CHCH2)2 + CH4 → RuH(CH2CHCH2)2(CH3)", "note": "Its own record has doubts.", "ωB97M-V": -4.7, "PW6B95-D3(BJ)": 4.9, "PBE0-D3(BJ)": -5.4, "r²SCAN-D4": -15.1}, {"member": "Ru(CH2CHCH2)2 + H2 → RuH2(CH2CHCH2)2", "note": "Its own record has doubts.", "ωB97M-V": -92.4, "PW6B95-D3(BJ)": -81.5, "PBE0-D3(BJ)": -99.1, "r²SCAN-D4": -110.5}, {"member": "Ru(CH2CHCH2)2 + H2O → RuH(CH2CHCH2)2(OH)", "note": "Its own record has doubts.", "ωB97M-V": -31.1, "PW6B95-D3(BJ)": -27.5, "PBE0-D3(BJ)": -33.3, "r²SCAN-D4": -65.9}, {"member": "Ru(CH2CHCH2)2 + HCl → RuH(CH2CHCH2)2Cl", "note": "Its own record has doubts.", "ωB97M-V": -127.1, "PW6B95-D3(BJ)": -124.6, "PBE0-D3(BJ)": -130.9, "r²SCAN-D4": -149.9}, {"member": "Ru(CH2CHCH2)2 + HI → RuH(CH2CHCH2)2I", "note": "Its own record has doubts.", "ωB97M-V": -163.4, "PW6B95-D3(BJ)": -164.0, "PBE0-D3(BJ)": -172.2, "r²SCAN-D4": -182.0}, {"member": "Ru(CH2CHCH2)2 + N2H4 → Ru(CH2CHCH2)2(NH2)2", "note": "Its own record has doubts.", "ωB97M-V": -160.7, "PW6B95-D3(BJ)": -167.9, "PBE0-D3(BJ)": -167.7, "r²SCAN-D4": -211.6}, {"member": "Ru(CH2CHCH2)2 + NH3 → RuH(CH2CHCH2)2(NH2)", "note": "Its own record has doubts.", "ωB97M-V": -35.9, "PW6B95-D3(BJ)": -31.4, "PBE0-D3(BJ)": -41.7, "r²SCAN-D4": -67.8}, {"member": "Ru(CH2CHCH2)2 + Si2H6 → Ru(CH2CHCH2)2(SiH3)2", "note": "Its own record has doubts.", "ωB97M-V": -205.4, "PW6B95-D3(BJ)": -200.0, "PBE0-D3(BJ)": -203.2, "r²SCAN-D4": -204.1}, {"member": "Ru(CH2CHCH2)2 + SiH2Cl2 → Ru(CH2CHCH2)2(SiH2Cl)Cl", "note": "Its own record has doubts.", "ωB97M-V": -112.2, "PW6B95-D3(BJ)": -116.5, "PBE0-D3(BJ)": -117.7, "r²SCAN-D4": -122.5}, {"member": "Ru(CH2CHCH2)2 + SiH2Cl2 → RuH(CH2CHCH2)2(SiHCl2)", "note": "Its own record has doubts.", "ωB97M-V": -184.6, "PW6B95-D3(BJ)": -176.8, "PBE0-D3(BJ)": -188.4, "r²SCAN-D4": -189.1}], "agreement": {"margin": 4.0, "all methods": {"on_each_member's_sign": {"agree": 11, "disagree": 1}, "on_each_pair's_order": {"agree": 61, "disagree": 3, "too_close_to_tell": 2}}, "PW6B95-D3(BJ) against ωB97M-V": {"on_each_member's_sign": {"agree": 11, "disagree": 1}, "on_each_pair's_order": {"agree": 63, "disagree": 0, "too_close_to_tell": 3}, "mean_difference": 2.67, "mean_absolute_difference_as_percent_of_the_mean_size": 4.7, "mean_absolute_difference_in_changes_between_members_as_percent_of_their_mean_size": 8.2}, "PBE0-D3(BJ) against ωB97M-V": {"on_each_member's_sign": {"agree": 12, "disagree": 0}, "on_each_pair's_order": {"agree": 64, "disagree": 0, "too_close_to_tell": 2}, "mean_difference": -4.16, "mean_absolute_difference_as_percent_of_the_mean_size": 4.2, "mean_absolute_difference_in_changes_between_members_as_percent_of_their_mean_size": 4.4}, "r²SCAN-D4 against ωB97M-V": {"on_each_member's_sign": {"agree": 12, "disagree": 0}, "on_each_pair's_order": {"agree": 61, "disagree": 2, "too_close_to_tell": 3}, "mean_difference": -21.2, "mean_absolute_difference_as_percent_of_the_mean_size": 19.7, "mean_absolute_difference_in_changes_between_members_as_percent_of_their_mean_size": 22.0}}}, {"quantity": "the enthalpy of the fastest path's highest saddle over the free reactants at 298 K, in kJ/mol", "methods_and_checks": ["Single points in def2-TZVPD in PySCF, on ωB97X-D3(BJ) structures (or in a few cases ωB97X-V's) that the learned potential OrbMol-v2 proposed, with harmonic thermal terms. Each is one reaction of free molecules in the gas, which was listed by rule, and the pair may react faster in another way. Against measurements on small molecules, ωB97M-V missed three of our five marks. Its reaction enthalpies are off by 7 kJ/mol on average (8%) in 27 cases with no transition metal, which passed, and by 20 (24%) in 14 with one, which missed. Its 16 rates of abstraction are off threefold on average, which passed. Its 12 other rates are off twentyfold, and their changes between like cases by 106%, which missed. The worst are its only two of transition metals: Ti(NMe2)4 with NH3 is ten million times too slow, for no known reason, and Fe(CO)4 with H2, which changes spin, 20,000 times too fast. Its 20 activation energies are off by 7 kJ/mol (42%), which missed. In that order CCSD(T), which lacks that Ti case, is off by 6%, 16%, elevenfold, eightfold and 21%. Four more cases have no calculated rate. Nearly all the rates are of silanes and germanes, and none is of Mo, W, Ru, Rh or Ir, nor of an exchange between centres, a silylation, an addition to an oxo or a transfer of O."], "members": [{"member": "Ru(CH2CHCH2)2 + CH3CH2I → Ru(CH2CHCH2)2(C2H5)I", "note": "Its own record has doubts.", "ωB97M-V": -41.9, "PW6B95-D3(BJ)": -44.4, "PBE0-D3(BJ)": -48.7, "r²SCAN-D4": -51.6}, {"member": "Ru(CH2CHCH2)2 + CH3OH → RuH(CH2CHCH2)2(CH3O)", "note": "Its own record has doubts.", "ωB97M-V": 30.2, "PW6B95-D3(BJ)": 32.5, "PBE0-D3(BJ)": 24.5, "r²SCAN-D4": -0.5}, {"member": "Ru(CH2CHCH2)2 + CH4 → RuH(CH2CHCH2)2(CH3)", "note": "Its own record has doubts.", "ωB97M-V": 27.0, "PW6B95-D3(BJ)": 33.9, "PBE0-D3(BJ)": 20.1, "r²SCAN-D4": 9.4}, {"member": "Ru(CH2CHCH2)2 + H2 → RuH2(CH2CHCH2)2", "note": "Its own record has doubts.", "ωB97M-V": -64.9, "PW6B95-D3(BJ)": -55.6, "PBE0-D3(BJ)": -70.9, "r²SCAN-D4": -77.4}, {"member": "Ru(CH2CHCH2)2 + H2O → RuH(CH2CHCH2)2(OH)", "note": "Its own record has doubts.", "ωB97M-V": 36.2, "PW6B95-D3(BJ)": 38.0, "PBE0-D3(BJ)": 30.9, "r²SCAN-D4": 7.0}, {"member": "Ru(CH2CHCH2)2 + N2H4 → Ru(CH2CHCH2)2(NH2)2", "note": "Its own record has doubts.", "ωB97M-V": 27.2, "PW6B95-D3(BJ)": 20.6, "PBE0-D3(BJ)": 17.1, "r²SCAN-D4": -23.6}, {"member": "Ru(CH2CHCH2)2 + NH3 → RuH(CH2CHCH2)2(NH2)", "note": "Its own record has doubts.", "ωB97M-V": 20.2, "PW6B95-D3(BJ)": 22.3, "PBE0-D3(BJ)": 10.9, "r²SCAN-D4": -8.5}, {"member": "Ru(CH2CHCH2)2 + Si2H6 → Ru(CH2CHCH2)2(SiH3)2", "note": "Its own record has doubts.", "ωB97M-V": -131.0, "PW6B95-D3(BJ)": -125.9, "PBE0-D3(BJ)": -129.2, "r²SCAN-D4": -132.3}, {"member": "Ru(CH2CHCH2)2 + SiH2Cl2 → Ru(CH2CHCH2)2(SiH2Cl)Cl", "note": "Its own record has doubts.", "ωB97M-V": -50.8, "PW6B95-D3(BJ)": -52.3, "PBE0-D3(BJ)": -57.3, "r²SCAN-D4": -55.5}, {"member": "Ru(CH2CHCH2)2 + SiH2Cl2 → RuH(CH2CHCH2)2(SiHCl2)", "note": "Its own record has doubts.", "ωB97M-V": -149.1, "PW6B95-D3(BJ)": -144.4, "PBE0-D3(BJ)": -156.0, "r²SCAN-D4": -159.5}], "agreement": {"margin": 4.0, "all methods": {"on_each_member's_sign": {"agree": 7, "disagree": 2, "too_close_to_tell": 1}, "on_each_pair's_order": {"agree": 38, "disagree": 2, "too_close_to_tell": 5}}, "PW6B95-D3(BJ) against ωB97M-V": {"on_each_member's_sign": {"agree": 10, "disagree": 0}, "on_each_pair's_order": {"agree": 40, "disagree": 0, "too_close_to_tell": 5}, "mean_difference": 2.16, "mean_absolute_difference_as_percent_of_the_mean_size": 7.4, "mean_absolute_difference_in_changes_between_members_as_percent_of_their_mean_size": 7.1}, "PBE0-D3(BJ) against ωB97M-V": {"on_each_member's_sign": {"agree": 10, "disagree": 0}, "on_each_pair's_order": {"agree": 42, "disagree": 0, "too_close_to_tell": 3}, "mean_difference": -6.17, "mean_absolute_difference_as_percent_of_the_mean_size": 11.3, "mean_absolute_difference_in_changes_between_members_as_percent_of_their_mean_size": 4.1}, "r²SCAN-D4 against ωB97M-V": {"on_each_member's_sign": {"agree": 7, "disagree": 2, "too_close_to_tell": 1}, "on_each_pair's_order": {"agree": 39, "disagree": 1, "too_close_to_tell": 5}, "mean_difference": -19.6, "mean_absolute_difference_as_percent_of_the_mean_size": 33.8, "mean_absolute_difference_in_changes_between_members_as_percent_of_their_mean_size": 22.1}}}]}